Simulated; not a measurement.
{"step": "Si2H6* → SiH3SiH2* + H*", "face": "δ-Ni₂Si(100)", "method": "r²SCAN+rVV10 single points in two plane-wave PAW programs, our DFT code and VASP 6.6.1 (at 600 eV, mostly on its GW or hard potentials, with real-space projectors and from a rough start in RPBE), on a saddle and the minima on its two sides, as rev-vdW-DF2 made them from a learned potential's path. They share the slab of 72 atoms, the k-mesh and the smearing. Both values are without spin, so that they can be compared. rev-vdW-DF2 found no moment at the saddle, though r²SCAN may have a lower, magnetic state. The minima needn't be the lowest states of the reactants and products, and a star marks what is adsorbed. This tests the programs, and says nothing of the functional's own error.", "bonded": {"before": "Si to 2 Ni (×2); H to 1 Ni (×4)", "top": "Si to 2 Ni (×2); H to 1 Ni (×4)", "after": "Si to 2 Ni (×2); H to 1 Ni (×3); H to 1 Ni and 1 Si"}, "top_above_the_minimum_before_it_eV": {"our DFT code": 0.011, "VASP": 0.016, "difference": "0.005 eV, of values near zero"}, "top_above_the_minimum_after_it_eV": {"our DFT code": 0.012, "VASP": 0.014, "difference": "0.002 eV, of values near zero"}, "run_times": ["r²SCAN+rVV10 single point on a slab in our DFT code, with a search for lower electronic states, 3 runs (80 atoms): 126 to 221 s each on 16 vCPUs (AMD EPYC, Intel Xeon)."]}